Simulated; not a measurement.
{"formula": "Ra(OH)At·4H2O", "space_group": "P-1", "property": "orbital make-up of the electronic states", "method": {"name": "r²SCAN+rVV10, with Löwdin's projections of the states", "program": "our DFT code", "known_error": "In our tests on 61 crystals, our DFT code and VASP agreed within 0.05 eV on a centre and 1 point on a share nine times in ten, but another choice of orbitals often changes a share by 10 to 60% of itself, and typically moves a centre by 0.1 eV, or by 0.3 for an early metal's d and 0.7 for a metal's p."}, "notes": ["Our DFT code projects the states on free atoms' orbitals, made orthogonal by Löwdin's method, and our own script averages over energy, so counts and shares are approximate.", "A shell's centre is the mean energy of the middle 80% of its filled states, over all its element's atoms, and its marks are the means around their 10% and 90% points. Its count includes its share of the bonds, so a formally empty shell has one too.", "What a shell has below the lowest energy that is counted, as in the 2s bands of N, O and F, is left out, so its count can be short.", "Energies are from the valence-band top, and states are counted down to −12 eV. A shell may have gaps between its marks, so its centre is a mean and needn't be a level. Weight in a distant band can pull a mark far out, and the centre too.", "The shares of the highest filled and the lowest empty state are means over any states that are degenerate with them. Those within 0.3 eV can differ, since a flatter band nearby can outweigh that state.", "The empty d shell of Ra is projected on for the shares, and not for the counts.", "The d shell of Ra is wide enough to take in part of the neighbours' states, so its weight in the filled states can be too high.", "These states are calculated without spin–orbit coupling, which would split At 6p.", "The remaining notes are on the crystal's structure and ground state.", "Nearly all the compounds of At and Ra from which the hull is built are copies of like elements' compounds, so a missing competing phase is likelier than usual.", "Spin–orbit coupling, left out unless a result names it, is strong in At. In our r²SCAN tests it raised four astatides' formation energies by 0.2 eV per At atom, lowered KAtF₄'s by as much, and narrowed the astatides' gaps by up to 0.9 eV.", "The gap in r²SCAN+rVV10 is typically 20 to 30% too narrow, by our tests.", "With spin–orbit coupling a gap in r²SCAN+rVV10 is usually too narrow, so it needn't be nearer the real one than the gap without."], "caution": "Some of these results are doubtful; see the notes after them.", "structure": {"cell": {"a": 6.357, "b": 8.214, "c": 8.176, "alpha": 90.89, "beta": 89.87, "gamma": 73.25}, "sites": [["Ra", "2i", 0.175, 0.2206, 0.4637], ["O", "2i", 0.1685, 0.9234, 0.6532], ["O", "2i", 0.1881, 0.5088, 0.665], ["O", "2i", 0.2194, 0.6543, 0.3275], ["O", "2i", 0.4314, 0.8935, 0.3351], ["O", "2i", 0.496, 0.3498, 0.3177], ["H", "2i", 0.1409, 0.9636, 0.7659], ["H", "2i", 0.1563, 0.6651, 0.2182], ["H", "2i", 0.1643, 0.4786, 0.7765], ["H", "2i", 0.3011, 0.8201, 0.6599], ["H", "2i", 0.3153, 0.5604, 0.6729], ["H", "2i", 0.3301, 0.5371, 0.3288], ["H", "2i", 0.3555, 0.8035, 0.3323], ["H", "2i", 0.4741, 0.3306, 0.2025], ["H", "2i", 0.489, 0.8937, 0.2247], ["At", "2i", 0.1674, 0.2142, -0.0027]], "relaxed_in": "r²SCAN+rVV10", "starting_structure": "a guess, made by putting other elements into another crystal's structure, with its cell estimated from like compounds, by learned potentials and a fit to DFT's volumes"}, "values": {"filled_shells": {"O 2p": {"electrons_per_atom": 5.1, "centre_eV": -4.6, "lower_mark_eV": -8.4, "upper_mark_eV": -1.9}, "H 1s": {"electrons_per_atom": 0.4, "centre_eV": -7.52, "lower_mark_eV": -8.6, "upper_mark_eV": -4.4}, "At 6p": {"electrons_per_atom": 5.6, "centre_eV": -0.75, "lower_mark_eV": -1.3, "upper_mark_eV": -0.2}}, "shares_within_0.3_eV_of_the_valence_band_top_percent": {"At 6p": 94, "O 2p": 3, "H 1s": 1, "the rest": 1}, "shares_within_0.3_eV_of_the_conduction_band_bottom_percent": {"H 1s": 31, "O 2p": 4, "Ra 6d": 2, "At 6p": 1, "the rest": 61}, "shares_of_the_highest_filled_state_percent": {"At 6p": 96, "O 2p": 3, "H 1s": 1}, "shares_of_the_lowest_empty_state_percent": {"H 1s": 30, "O 2p": 3, "Ra 6d": 2, "the rest": 64}}, "ground_state": {"method": "r²SCAN+rVV10", "program": "our DFT code", "energy_above_hull_meV_per_atom": 0, "magnetic_order": "none"}, "notes_on_the_results": {"notes": ["The rest of the states lies in shells that aren't named, such as most elements' outer s, or in no orbital, as between the atoms. At the conduction-band bottom it is so large that the named shells are a poor description. Most metals' empty p shells aren't projected on, so their neighbours' counts and shares take in part of that weight."]}, "run_times": {"this_property": ["Our DFT code, r²SCAN+rVV10 single point with density of states, 2 runs (32 atoms, 48 k-points, 441-point k-mesh for the density of states): 93 s to 2.0 min each on 16 vCPUs (Intel Xeon).", "Of these, the runs added for the analysis of the shells (methods run: r²SCAN+rVV10) used 32 vCPU-minutes.", "Of these, the runs added for the analysis of the band edges (methods run: r²SCAN+rVV10) used 25 vCPU-minutes.", "A calculation may also rest on runs that weren't added for it."]}}